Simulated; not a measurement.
{"series": "Core-level shifts of the host's atoms around a guest on a site of C next to Ge on a site of C in diamond", "what_changes": "the guest and the charge, and with them at times the shape or the kind of site", "about": "These values are gathered from the members' own records, and the series may have further members that aren't given here. A pair of members is compared in the methods that have both. The methods disagree on it if two put it in opposite orders, each by more than any stated margin, and it's otherwise too close to tell if one is within that margin. Signs are counted likewise. A percentage is null where the mean size is within the margin. Agreement between methods doesn't show that they're right.", "quantities": [{"quantity": "the C 1s shift of the defect's own C, or else of the one whose bonds it changes most, or if our count of bonds finds none, of the one within 5.5 Å that has the largest initial-state shift, against its own site in the perfect crystal (or, if it's on none, the mean of the sites), in eV", "methods_and_checks": ["Each is a ΔSCF shift in VASP, with a whole core hole, on r²SCAN's structure in a cell of 216 sites, and is positive for a higher binding energy. A small v is a vacancy. This method missed its lab check: r²SCAN's shifts of hosts' atoms were a mean 56% off those measured for the same bonds at surfaces, at interfaces and in films, mostly too large at charged defects and too small at neutral ones, and its shifts of guests were 89% off. That of Si–H in silicon had the wrong sign, and no metal's line was checked. With one k-point, atoms that should be alike beside a deep defect in silicon can differ in their places and shifts, and the most shifted of them is the one given. This host has shown the same error."], "members": [{"member": "Al_C–Ge_C(+1)", "note": "The C is on or near a site of its own, 1.8 Å from the nearest part of the defect, and has 3 C at 1.51 to 1.53 Å and 1 Ge at 1.82 Å. Another C's initial-state shift in r²SCAN is the other way, +2.01 eV against this one's -0.40.", "r²SCAN": -0.56, "HSE06": -0.57, "PBEsol": -0.5}, {"member": "B_C–Ge_C(+1)", "note": "The C is on or near a site of its own, 1.5 Å from the nearest part of the defect, and has 1 B at 1.53 Å and 3 C at 1.53 to 1.60 Å. With the hole the lowest empty level lies only 0.17 eV in PBEsol above the highest filled one, at this k-point. So some charge may have fallen towards that hole, or another final state may lie close by, and this shift is less sure.", "r²SCAN": 0.33, "HSE06": 0.41, "PBEsol": 0.33}, {"member": "Be_C–Ge_C(0)", "note": "The C is on or near a site of its own, 1.8 Å from the nearest part of the defect, and has 3 C at 1.51 to 1.53 Å and 1 Ge at 1.84 Å. Another C's initial-state shift in r²SCAN is the other way, +0.65 eV against this one's -1.12.", "r²SCAN": -1.25, "HSE06": -1.28, "PBEsol": -1.19}], "agreement": {"margin": 0.1, "all methods": {"on_each_member's_sign": {"agree": 3, "disagree": 0}, "on_each_pair's_order": {"agree": 3, "disagree": 0}}, "HSE06 against r²SCAN": {"on_each_member's_sign": {"agree": 3, "disagree": 0}, "on_each_pair's_order": {"agree": 3, "disagree": 0}, "mean_difference": 0.0133, "mean_absolute_difference_as_percent_of_the_mean_size": 5.6, "mean_absolute_difference_in_changes_between_members_as_percent_of_their_mean_size": 7.0}, "PBEsol against r²SCAN": {"on_each_member's_sign": {"agree": 3, "disagree": 0}, "on_each_pair's_order": {"agree": 3, "disagree": 0}, "mean_difference": 0.04, "mean_absolute_difference_as_percent_of_the_mean_size": 5.6, "mean_absolute_difference_in_changes_between_members_as_percent_of_their_mean_size": 3.8}}}]}